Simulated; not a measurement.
{"formula": "Ti3CuAl2C", "space_group": "Fd-3m", "property": "Bader charges", "method": {"name": "r²SCAN, with Bader's analysis of the density", "program": "our DFT code", "known_error": "In our tests on over 100 crystals, our DFT code's and VASP's mean charges of an element differed by 0.01 e in the median, and by about 0.3 e at most, in perchlorates, where our DFT code's match a calculation with all the electrons."}, "notes": ["A Bader charge is not an oxidation state: in a salt it's usually smaller, and in an alloy it also counts how the atoms share the space.", "Our own script averages the atoms' charges, and gives any maximum of the density on a bond between two like atoms of a non-metal or metalloid to those atoms.", "Electrons between the atoms, as in an electride, count as an atom's unless the density has a maximum there."], "structure": {"origin_choice": 2, "cell": {"a": 11.492}, "sites": [["Ti", "48f", 0.4403, 0.125, 0.125], ["Cu", "16c", 0, 0, 0], ["Al", "32e", 0.2083, 0.2083, 0.2083], ["C", "16d", 0.5, 0.5, 0.5]], "relaxed_in": "r²SCAN", "starting_structure": "a guess, made by putting other elements into another crystal's structure, and relaxing or resizing it with learned potentials"}, "values": {"mean_charges_e": {"Ti": 1.34, "Cu": -2.77, "Al": 0.48, "C": -2.2}, "mean_basin_volumes_Å3": {"Ti": 10.6, "Cu": 23.8, "Al": 12.6, "C": 14.0}}, "ground_state": {"method": "r²SCAN", "program": "our DFT code", "energy_above_hull_meV_per_atom": 0, "magnetic_order": "none"}, "run_times": {"this_property": ["Our DFT code, r²SCAN single point with Bader charges (28 atoms, 6×6×6 k-mesh): 85 s on 4 vCPUs (Intel Xeon)."]}}